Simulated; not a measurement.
{"material": "Fm-3m Ir(100) on F-43m TiPtGe(100)", "family": "metals on semiconductors and insulators", "design": {"substrate": "TiPtGe", "film": "Ir", "fit": 1}, "method": "One abrupt interface between two stoichiometric slabs in vacuum, at 0 K, with the film strained to the substrate. Indices are on the axes of each space group's standard setting. Each crystal was relaxed beforehand in r²SCAN+rVV10 in VASP. The learned potential PET-MAD ranked its faces and endings, and with D3 chose the arrangement, and but for magnetic metals and some other magnets set the film's thinning and inner displacements and each slab's far face, which DFT holds as they are. r²SCAN+rVV10 in our DFT code (PAW, 480 eV, dipole correction) relaxed up to 6 Å on each side of the interface, and the same atoms of each slab alone, for up to three pairs of endings. The values are those of the pair with the highest work of separation less the cost of its two cuts, which is the potential's less what the bare slabs gain in DFT. Band edges are those of the unstrained bulk crystals in HSE06, plus any spin–orbit shift from r²SCAN in VASP, lined up by the atoms' potentials in each slab's middle, and followed to the interface along any field there.", "check_against_measurements": {"summary": "The barriers were compared with published measurements on 249 pairs, whatever face was measured and with a pair's two barriers related by its measured gap, and were 0.45 eV off for electrons and 0.53 for holes (root mean square), with the largest misses on wide gaps. Their differences between two substrates under one metal beat predicting none, though for electrons only narrowly without the gaps of over 5 eV, but those between two metals on one substrate didn't: they were 0.44 eV off against 0.38, though 70% of those measured at 0.2 eV or more had the right sign. The works were compared with those of 62 pairs, mostly from liquid drops on ceramics or glass and then raised by 28% (the median by which the solid metals' calculated surface energies exceed their liquids' measured surface tensions), and were 0.76 J/m² too high on average, most of all on nitrides, SiC and diamond, and their differences were worse than predicting none (1.04 against 0.54 J/m²). The dipole is unchecked. Where two metals' barriers were calculated to differ by 0.65 eV or more, the measured difference was typically a third of that, so a ranking of metals is the calculation's, and may not hold in real contacts. The 25 electron barriers that were calculated at 0.6 eV or less, with 1.5 eV or more for holes, were 0.5 eV too low on average. About a fifth of the library was added after this comparison: most of its magnets, ordered alloys and semimetals, every crystal of over 24 atoms, and those with Pr, Nd or a noble gas. Eleven electron barriers with those metals, seven of them Cr's, were then 0.77 eV off, or 0.43 without Cr on BN, which was 2.2 eV too low. Three more were stopped unfinished.", "properties": {"electron barrier": {"bar": "missed, with an error in a change of substrate of 0.63 eV, against a bar of 0.40 and 1.31 for predicting no change", "least_change_taken_as_resolved": "0.65 eV"}, "hole barrier": {"bar": "missed, with an error in a change of substrate of 0.80 eV, against a bar of 0.40 and 1.71 for predicting no change", "least_change_taken_as_resolved": "0.8 eV"}}, "failed": {"a barrier's change between two metals on one substrate": "an error of 0.44 eV, against a bar of 0.40 and 0.38 for predicting no change", "work of separation": "an error in a change of 1.04 J/m², against a bar of 0.45 and 0.54 for predicting no change"}}, "known_limit": "Against measurements of liquid metals on crystals with a gap, this method's works of separation did worse than predicting no change. They are those of ideal, clean faces, and can be many times the measured ones, above all on diamond, SiC and nitrides. Our DFT code often warns that a k-mesh, which is shifted off Γ, lacks the crystal's symmetry. For 107 bulk crystals with that warning, the HSE06 gaps were within 0.1 eV of VASP's. Its effect on the slabs is untested.", "warnings": ["Nothing tests how far the two crystals would react in time, or whether this interface could be grown. Other faces, endings or oxygen contents can give very different values."], "caution": "Some of these results are doubtful; see the notes after them.", "substrate": {"formula": "TiPtGe", "space_group": "F-43m", "lattice_lengths_A": [5.937, 5.937, 5.937], "face": "(100)", "cells_in_the_ending": 2, "outer_planes_before_relaxing": "Pt, Ti₂Ge₂ at 1.5 Å, Pt₂ at 3.0 Å", "on_the_relaxed_bare_face": "each element's outermost atom lies at a depth of 0.0 Å for Pt, 1.0 Å for Ge and 1.1 Å for Ti", "hse06_gap_eV": 1.5, "r2scan_rvv10_gap_without_spin_orbit_coupling_eV": 1.1, "spin_orbit_coupling_included": true, "bare_ionisation_energy_eV": 4.9, "bare_electron_affinity_eV": 3.39}, "film": {"formula": "Ir", "space_group": "Fm-3m", "lattice_lengths_A": [3.833, 3.833, 3.833], "face": "(100)", "cells_in_the_ending": 1, "outer_planes_before_relaxing": "Ir, Ir at 1.9 Å", "note": "The lattice lengths are the unstrained crystal's, and the bare levels the strained film's.", "bare_work_function_eV": 5.75}, "fit": "5 cells of Ir(100) on 2 of TiPtGe(100), with [031] along [001], in 35.2 Å² and 83 atoms; the film is strained by −2.0% and −2.0% in the plane and +1.6% along its normal", "values": {"electron_barrier_eV": 0.99, "hole_barrier_eV": 0.51, "work_of_separation_J_per_m2": 4.5, "shortest_distance_across_A": 2.44, "interface_dipole_eV": 1.36}, "standard_errors": {}, "definitions": {"electron_barrier_eV": "The substrate's conduction edge less the Fermi level.", "hole_barrier_eV": "The Fermi level less the substrate's valence edge.", "work_of_separation_J_per_m2": "The energy to part the interface into two relaxed slabs, with the film still strained.", "shortest_distance_across_A": "The shortest distance between an atom of the substrate and one of the film.", "interface_dipole_eV": "How far joining raises the film's levels against the substrate's, from where a common vacuum level puts them."}, "search": ["the learned potential PET-MAD, with D3's dispersion, relaxed 32 placings, and has a work of separation of 4.53 J/m² for this one", "TiPtGe(100) is made neutral by a partly filled outer plane, and ends, before relaxing and in 2 cells of its face, in Pt, Ti₂Ge₂ at 1.5 Å, Pt₂ at 3.0 Å"], "other_endings": [], "bonding": "shortest distance across 2.44 Å (Ir–Ti, the film's atom first); contacts within 1.17 times their covalent radii and 0.7 Å of both atoms' shortest: Ir–Ti 19.9 per nm² at 2.44–2.95 Å, Ir–Ge 8.5 per nm² at 2.54–3.04 Å, Ir–Pt 11.3 per nm² at 2.64–3.02 Å", "structure": {"cell_A": [[4.198, 4.198, 0.0], [-4.198, 4.198, 0.0], [0.0, 0.0, 50.4]], "symbols": "Pt Ti Ge Ti Ge Pt Pt Ti Ge Ti Ge Pt Pt Ti Ge Ti Ge Pt Pt Ti Ge Ti Ge Pt Pt Ti Ge Ti Ge Pt Pt Ti Ge Ti Ge Pt Pt Ti Ge Ti Ge Pt Pt Ti Ge Ti Ge Pt Ir Ir Ir Ir Ir Ir Ir Ir Ir Ir Ir Ir Ir Ir Ir Ir Ir Ir Ir Ir Ir Ir Ir Ir Ir Ir Ir Ir Ir Ir Ir Ir Ir Ir Ir", "substrate_atoms": 48, "positions_from_the_learned_potential_A": [[-0.01, 6.29, 7.3], [1.9, 2.1, 8.39], [-0.0, 4.06, 8.3], [-1.91, 2.1, 8.39], [-0.0, 0.12, 8.3], [-2.1, 4.2, 9.86], [2.1, 4.19, 9.86], [-0.0, 0.01, 11.3], [2.1, 6.29, 11.33], [0.0, 4.19, 11.3], [-2.1, 6.29, 11.33], [0.0, 6.3, 12.79], [0.0, 2.1, 12.79], [-2.1, 6.3, 14.28], [0.0, 4.2, 14.28], [-2.1, 2.1, 14.28], [0.0, 0.0, 14.28], [-2.1, 4.2, 15.76], [2.1, 4.2, 15.76], [-4.2, 4.2, 17.25], [-2.1, 2.1, 17.25], [0.0, 4.2, 17.25], [-2.1, 6.3, 17.25], [-0.0, 6.3, 18.73], [-0.0, 2.1, 18.73], [2.1, 2.1, 20.21], [0.0, 4.2, 20.21], [-2.1, 2.1, 20.21], [0.0, 0.0, 20.21], [-2.1, 4.2, 21.7], [2.1, 4.2, 21.7], [-4.2, 4.2, 23.18], [-2.1, 2.1, 23.18], [0.0, 4.2, 23.18], [-2.1, 6.3, 23.18], [0.0, 6.3, 24.67], [0.0, 2.1, 24.67], [-2.12, 6.28, 26.08], [0.03, 4.2, 26.14], [-2.08, 2.12, 26.18], [-4.15, 4.19, 26.15], [-2.02, 4.21, 27.61], [2.09, 4.2, 27.55], [-3.48, 3.6, 29.73], [-1.42, 1.89, 29.08], [0.2, 4.53, 29.5], [-1.02, 6.46, 28.58], [1.02, 2.02, 29.48], [-1.86, 4.25, 43.1], [-1.02, 2.57, 41.24], [-1.87, 4.25, 39.29], [-1.03, 2.57, 37.33], [-1.87, 4.25, 35.4], [-1.05, 2.59, 33.47], [-1.84, 4.24, 31.54], [0.66, 3.41, 43.1], [1.49, 1.73, 41.24], [0.65, 3.41, 39.29], [1.49, 1.73, 37.33], [0.65, 3.41, 35.38], [1.51, 1.7, 33.47], [0.64, 3.43, 31.64], [1.5, 5.93, 43.1], [2.33, 4.25, 41.24], [1.49, 5.93, 39.29], [2.33, 4.25, 37.33], [1.49, 5.93, 35.38], [2.35, 4.24, 33.42], [1.54, 5.92, 31.3], [-0.18, 0.89, 43.1], [0.65, 7.61, 41.24], [-0.19, 0.89, 39.29], [0.65, 7.61, 37.33], [-0.19, 0.89, 35.38], [0.64, 7.59, 33.38], [-0.2, 0.89, 31.56], [-1.02, 6.77, 43.1], [-0.19, 5.09, 41.24], [-1.03, 6.77, 39.29], [-0.19, 5.09, 37.33], [-1.03, 6.78, 35.39], [-0.16, 5.12, 33.45], [-1.03, 6.73, 31.36]], "relaxed_positions_A": [[-0.01, 6.29, 7.3], [1.9, 2.1, 8.39], [-0.0, 4.06, 8.3], [-1.91, 2.1, 8.39], [-0.0, 0.12, 8.3], [-2.1, 4.2, 9.86], [2.1, 4.19, 9.86], [-0.0, 0.01, 11.3], [2.1, 6.29, 11.33], [0.0, 4.19, 11.3], [-2.1, 6.29, 11.33], [0.0, 6.3, 12.79], [0.0, 2.1, 12.79], [-2.1, 6.3, 14.28], [0.0, 4.2, 14.28], [-2.1, 2.1, 14.28], [0.0, 0.0, 14.28], [-2.1, 4.2, 15.76], [2.1, 4.2, 15.76], [-4.2, 4.2, 17.25], [-2.1, 2.1, 17.25], [0.0, 4.2, 17.25], [-2.1, 6.3, 17.25], [0.0, 6.3, 18.73], [0.0, 2.1, 18.73], [2.1, 2.1, 20.21], [0.0, 4.2, 20.21], [-2.1, 2.1, 20.21], [0.0, 0.0, 20.21], [-2.1, 4.2, 21.7], [2.1, 4.2, 21.7], [-4.2, 4.2, 23.18], [-2.1, 2.1, 23.18], [0.0, 4.2, 23.18], [-2.1, 6.3, 23.18], [0.0, 6.3, 24.67], [0.0, 2.1, 24.67], [-2.13, 6.27, 26.09], [0.05, 4.19, 26.15], [-2.08, 2.12, 26.22], [-4.13, 4.19, 26.18], [-1.98, 4.22, 27.66], [2.11, 4.2, 27.59], [-3.53, 3.61, 29.73], [-1.41, 1.91, 29.13], [0.24, 4.54, 29.48], [-0.99, 6.43, 28.51], [1.1, 2.02, 29.53], [-1.88, 4.32, 43.15], [-1.04, 2.64, 41.28], [-1.89, 4.32, 39.33], [-1.05, 2.65, 37.37], [-1.88, 4.32, 35.43], [-1.06, 2.67, 33.49], [-1.87, 4.33, 31.54], [0.64, 3.48, 43.15], [1.47, 1.8, 41.28], [0.63, 3.48, 39.33], [1.47, 1.81, 37.37], [0.64, 3.49, 35.43], [1.49, 1.78, 33.5], [0.62, 3.51, 31.66], [1.48, 6.0, 43.15], [2.31, 4.32, 41.28], [1.47, 6.0, 39.33], [2.31, 4.33, 37.37], [1.48, 6.01, 35.41], [2.32, 4.32, 33.46], [1.49, 5.97, 31.31], [-0.2, 0.96, 43.15], [0.63, 7.68, 41.28], [-0.21, 0.97, 39.33], [0.63, 7.68, 37.37], [-0.21, 0.97, 35.42], [0.63, 7.68, 33.45], [-0.22, 0.96, 31.58], [-1.04, 6.84, 43.15], [-0.2, 5.16, 41.28], [-1.05, 6.84, 39.33], [-0.21, 5.17, 37.37], [-1.05, 6.85, 35.43], [-0.18, 5.19, 33.49], [-1.04, 6.84, 31.52]], "largest_force_eV_per_A": 0.029}, "notes_on_the_results": {"warnings": ["Alone, the slab of TiPtGe has states deep in its gap, as a face that isn't fully reconstructed does. Its bare levels, the dipole and the work may therefore be far from a real surface's, and so may the line-up where the crystals hardly bond.", "The joined cell has rearranged, moving an atom of Pt in TiPtGe by 1.5 Å, and another search could end elsewhere."]}, "run_times": ["structure search with the learned potential PET-MAD and D3 (83 atoms): 87 s on 16 vCPUs (Intel Xeon).", "r²SCAN+rVV10 potentials and edges of a bulk crystal in our DFT code (3 atoms): 5 s on 16 vCPUs (AMD EPYC).", "HSE06 band edges of a bulk crystal in our DFT code (3 atoms): 8 s on 16 vCPUs (AMD EPYC).", "r²SCAN+rVV10 relaxation of a slab in our DFT code, 3 runs (35 to 83 atoms): 25 to 529 s each on 16 vCPUs (AMD EPYC, Intel Xeon).", "r²SCAN+rVV10 single point of a slab in our DFT code, 3 runs (35 to 83 atoms): 56 to 307 s each on 16 vCPUs (AMD EPYC, Intel Xeon)."]}